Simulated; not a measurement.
{"material": "amorphous Al₄₈Si₄₀Sc₆Ti₆ oxynitride with 30% N", "family": "silicate, aluminate and oxynitride glasses", "design": {"Al": 48, "Mg": 0, "Sr": 0, "La": 0, "Y": 0, "Sc": 6, "Ta": 0, "Ti": 6, "nitrogen": 30}, "nominal_atomic_percent": {"Al": 19.17, "Si": 15.97, "Sc": 2.4, "Ti": 2.4, "O": 42.05, "N": 18.02}, "method": "One small cell of this glass, which a learned potential quenched from the melt. r²SCAN in the DFT code relaxed the atoms without spin, in a cell whose volume the potential had set, and HSE06 was run on the result. A gap lies between a cell's highest filled and lowest empty levels at Γ, so tail and defect states count. The formation energy is from the elements' crystals and O₂ and N₂ molecules, with no correction. The quench is many orders of magnitude faster than any real melt's, and the glass has no hydrogen or pores, so a deposited film may be denser or lighter. This composition may crystallise, unmix or lose nitrogen when it is really melted.", "check_against_measurements": "None of these values has been checked against measurements.", "atoms_in_the_cell": {"Al": 15, "N": 15, "O": 33, "Sc": 2, "Si": 13, "Ti": 2}, "shows_crystalline_order": false, "formation_energy_ev_per_atom": -2.449, "r2scan_gap_ev": 3.16, "hse06_gap_ev": 4.278, "relaxation": {"converged": true, "steps": 7, "energy_change_ev": -0.145, "largest_force_left_ev_per_angstrom": 0.038}, "structure_from_the_learned_potential": {"cubic_cell_side_angstrom": 9.886, "positions_angstrom": {"Al": [[7.092, 7.068, 4.647], [2.557, 8.451, 2.956], [7.795, 3.81, 8.399], [8.959, 4.854, 5.743], [8.353, 8.813, 9.199], [7.452, 9.023, 1.963], [5.045, 1.309, 1.614], [6.1, 0.536, 4.407], [1.498, 6.98, 5.674], [4.116, 5.596, 0.16], [0.768, 6.833, 0.561], [4.67, 5.64, 5.589], [3.578, 7.469, 7.373], [2.782, 1.706, 9.37], [3.711, 0.848, 6.761]], "N": [[7.203, 8.314, 7.843], [7.318, 5.572, 8.876], [5.736, 5.759, 4.082], [2.386, 9.827, 8.976], [0.926, 3.408, 1.712], [2.81, 3.064, 3.742], [8.442, 4.088, 4.11], [0.064, 1.84, 4.808], [8.78, 2.897, 9.671], [0.32, 6.518, 2.317], [0.117, 8.052, 9.301], [4.483, 3.842, 5.966], [5.378, 6.839, 6.931], [5.555, 6.016, 1.245], [8.022, 5.046, 1.57]], "O": [[1.794, 8.083, 7.106], [2.127, 1.241, 6.19], [7.339, 1.612, 4.865], [3.203, 4.821, 1.453], [8.328, 2.119, 2.433], [2.229, 8.073, 1.232], [5.291, 2.704, 3.293], [4.222, 4.631, 8.599], [6.331, 3.085, 7.862], [6.316, 8.813, 5.264], [0.615, 5.558, 5.744], [4.037, 7.637, 3.106], [4.593, 1.243, 5.22], [8.792, 7.284, 4.546], [6.292, 2.359, 0.883], [8.936, 3.639, 7.029], [7.626, 5.99, 6.206], [0.683, 5.215, 9.679], [9.762, 0.184, 7.743], [3.991, 2.037, 8.049], [6.133, 0.268, 2.664], [9.079, 9.051, 2.678], [6.695, 7.72, 2.969], [3.415, 2.214, 1.116], [7.901, 0.303, 0.486], [1.321, 8.001, 4.19], [3.195, 6.575, 5.835], [3.638, 7.312, 9.207], [4.432, 9.695, 0.73], [2.492, 0.27, 3.214], [1.424, 2.721, 8.895], [4.429, 9.17, 7.131], [7.555, 7.751, 0.614]], "Sc": [[0.269, 1.969, 6.971], [6.597, 4.207, 2.793]], "Si": [[5.333, 6.795, 2.763], [7.17, 6.134, 0.59], [4.809, 3.469, 7.634], [3.252, 8.782, 0.13], [5.912, 8.514, 6.821], [4.291, 2.845, 4.594], [7.874, 1.935, 0.848], [9.734, 7.76, 3.355], [6.98, 6.579, 7.612], [0.455, 3.612, 0.043], [8.535, 2.343, 4.076], [1.009, 9.016, 8.286], [2.611, 3.437, 2.051]], "Ti": [[1.784, 1.503, 4.328], [9.538, 4.759, 2.541]]}}, "structure_relaxed_by_dft": {"cubic_cell_side_angstrom": 9.886, "positions_angstrom": {"Al": [[7.093, 7.064, 4.653], [2.552, 8.465, 2.927], [7.809, 3.804, 8.404], [8.959, 4.867, 5.73], [8.349, 8.799, 9.225], [7.456, 9.042, 1.972], [5.03, 1.306, 1.619], [6.102, 0.544, 4.412], [1.489, 6.953, 5.641], [4.127, 5.585, 0.184], [0.727, 6.805, 0.516], [4.67, 5.64, 5.592], [3.56, 7.463, 7.355], [2.776, 1.72, 9.382], [3.703, 0.849, 6.789]], "N": [[7.194, 8.296, 7.873], [7.324, 5.556, 8.902], [5.734, 5.791, 4.099], [2.391, 9.835, 8.944], [0.917, 3.431, 1.716], [2.808, 3.078, 3.755], [8.419, 4.075, 4.11], [0.096, 1.873, 4.776], [8.773, 2.892, 9.683], [0.307, 6.519, 2.275], [0.123, 8.063, 9.26], [4.5, 3.842, 5.972], [5.379, 6.814, 6.94], [5.552, 6.066, 1.248], [8.009, 5.045, 1.617]], "O": [[1.783, 8.089, 7.071], [2.145, 1.278, 6.192], [7.373, 1.572, 4.882], [3.213, 4.824, 1.463], [8.299, 2.09, 2.437], [2.235, 8.064, 1.208], [5.302, 2.699, 3.306], [4.24, 4.625, 8.624], [6.344, 3.092, 7.843], [6.332, 8.821, 5.286], [0.652, 5.499, 5.674], [4.036, 7.66, 3.135], [4.591, 1.256, 5.238], [8.801, 7.177, 4.513], [6.273, 2.333, 0.856], [8.941, 3.656, 7.029], [7.634, 6.0, 6.234], [0.646, 5.2, 9.622], [9.784, 0.227, 7.689], [4.003, 2.047, 8.062], [6.108, 0.267, 2.675], [9.067, 9.063, 2.717], [6.705, 7.74, 2.985], [3.404, 2.217, 1.126], [7.9, 0.292, 0.498], [1.306, 7.993, 4.161], [3.188, 6.563, 5.833], [3.625, 7.312, 9.184], [4.433, 9.685, 0.718], [2.494, 0.274, 3.191], [1.418, 2.72, 8.895], [4.428, 9.162, 7.113], [7.606, 7.731, 0.649]], "Sc": [[0.284, 2.011, 6.948], [6.611, 4.216, 2.859]], "Si": [[5.337, 6.831, 2.775], [7.171, 6.125, 0.613], [4.82, 3.479, 7.64], [3.246, 8.786, 0.115], [5.908, 8.482, 6.829], [4.297, 2.855, 4.595], [7.859, 1.934, 0.853], [9.721, 7.742, 3.337], [6.979, 6.565, 7.637], [0.451, 3.605, 0.056], [8.537, 2.328, 4.065], [0.997, 9.044, 8.245], [2.59, 3.453, 2.062]], "Ti": [[1.803, 1.501, 4.341], [9.538, 4.787, 2.578]]}}, "run_times": ["a learned potential's quench at 7 K/ps in LAMMPS, 4 melts to a run, 4 runs (398 to 401 atoms): 3,874 to 4,822 s each on 4 vCPUs (AMD EPYC).", "a learned potential's quench of 6 small cells in LAMMPS (80 atoms): 487 s on 4 vCPUs (AMD EPYC).", "r²SCAN relaxation, 6 runs (78 to 80 atoms): 41 to 81 s each on 16 vCPUs (AMD EPYC, Intel Xeon).", "r²SCAN single point, 6 runs (78 to 80 atoms): 5 to 22 s each on 16 vCPUs (AMD EPYC, Intel Xeon).", "HSE06 single point, 6 runs (78 to 80 atoms): 16 to 35 s each on 16 vCPUs (AMD EPYC, Intel Xeon)."]}